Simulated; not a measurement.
{"property": "local vibrational modes of a defect", "host": "zinc-blende GaAs", "formula": "GaAs", "defect": "N on a site of As paired with Si on a site of Ga", "symbol": "N_As–Si_Ga", "charge": "-1", "space_group_of_the_host": "F-43m", "series": ["Local modes of N on a site of As paired with another defect, in zinc-blende GaAs", "Local modes of N_As–Si_Ga in zinc-blende GaAs, by charge", "Local modes of N_As–Si_Ga(-1) across hosts"], "method": "Every value is calculated by DFT, and not measured, in the plane-wave PAW program VASP 6.6.1, and is in the meta-GGA r²SCAN unless it's under another method's name. The cell has 64 sites, on the lattice of r²SCAN in our DFT code, with a shifted 2×2×2 k-mesh, a cutoff of 500 eV and the PAW files As_GW, Ga_d_GW, N_GW_new and Si. Its charge has a uniform background, and its forces no correction for that. Each run began with a rough one in PBEsol, from neutral atoms, whose mismatch in charge can set off a BRMIX warning there. The form and spin that it starts from were the lowest at this charge in HSE06, in a search of many sites, shapes and spins in our DFT code, on an earlier build, in which this charge is stable for some Fermi levels. That leaves out states whose carrier spreads into the host's bands. Such a search misses a lower form in about 4% of cases. r²SCAN relaxed that start, and moved each light atom (N#2 and Si#1) by ±0.02 Å along three axes. The other force constants began as the perfect supercell's in r²SCAN, with guessed springs for new bonds. Those that a local mode needs were then calculated, by further moves along it, until at least 95% of it lay along calculated moves. That analysis is by our own code. To compare methods, r²SCAN, the screened hybrid HSE06 and the GGAs PBEsol and RPBE were each set to relax the defect in a cell of 64 sites with one k-point, and to move it there along the highest of those modes, up to three (only the highest of a degenerate set), allowing for a small change in their shape. All keep that one lattice. Each method's own would change its values. There is no dispersion term, spin–orbit coupling, temperature or zero-point expansion of the lattice.", "lab_check": "For modes of heavier atoms, r²SCAN passed a check against 45 measured lines in semiconductors, with none in an oxide. It found no mode for one. Its harmonic values of the rest were 2.0% off on average and 9% at worst, and its changes between defects in one host were 8% off, with the right sign in 269 of the 270 that were over 3%. HSE06 was about 2% off, and PBEsol and RPBE 3 to 4% too low. Over both H and heavier atoms, 45 isotope shifts were 4.6% off. Most of the measured lines were read in abstracts, reviews and tables, and no mode in a gap of the host's bands was among them.", "known_error": "No larger cell was tried in this host. In silicon, a cell of this size with this k-mesh mostly gave wavenumbers up to 3% lower than one of 216 sites, and another structure for H beside Pt or Ag. Harder PAW files at 950 eV changed 115 defects' modes by 0.5% on average and 7% at most. Moving every atom changed three defects' by at most 0.2%. A mode near a band's edge can count as local in one cell and not in another, and one can be missed if it's weakly localised, above all in a gap, or if it lies mostly on a displaced neighbour. Under 1,000 cm⁻¹ HSE06's values, which come from its forces, are now and then rough. ", "definitions": "A local mode here lies outside the perfect crystal's phonon bands (over 1% above their top, or in a gap and 2.5% clear of them), and has at least 30% of its kinetic energy on the light atoms and their neighbours. The defect's other atoms may have modes of their own, which are given apart, and only where they were calculated and lie over 2% above the bands. The point group is that of the atoms within about 3 Å of the defect, to 0.05 Å. Modes that it makes degenerate are given as one, at their mean, since the cell's shape and its k-points can split them, and can lower the point group too. Wavenumbers are harmonic unless they're called anharmonic, and are for each element's commonest isotope. Whether a mode shows in infrared absorption or Raman scattering isn't calculated. A light atom's force constants and own wavenumbers are with every other atom held, along its three principal axes, and aren't lines of a spectrum. Its quartiles are those of the wavenumbers among which its kinetic energy along that axis is shared once all atoms move. Inside the host's bands these are rough, since they rest mostly on the perfect crystal's force constants, and are no sharp lines. A small v is a vacancy.", "structure_in_r²SCAN": {"shape": "One Si lies between the sites, with 1 N at 1.72 Å, 3 Ga at 2.49 to 3.18 Å and 2 As at 2.59 Å. One N lies 0.60 Å from a 4-fold site of As, with 1 Si at 1.72 Å and 2 Ga at 1.97 Å. A 4-fold site of Ga is empty, 1.39 Å from the Si and 2.43 Å from the N. Those two atoms are 1.72 Å apart.", "point_group": "Cs", "atoms_Å": {"Si#1": "0.000 0.000 0.000", "N#2": "-0.142 0.142 -1.705", "Ga#3": "0.861 1.553 -2.643", "Ga#4": "-1.553 -0.861 -2.643", "Ga#5": "-1.726 1.727 0.480", "As#6": "2.151 0.456 1.375", "As#7": "-0.456 -2.150 1.375"}, "largest_force_left_eV/Å": 0.008}, "electrons_in_r²SCAN": {"net_spin_μB": 0, "least_gap_within_one_spin_at_the_k_point_eV": 1.13, "energies_of_other_net_spins_above_it_unrelaxed_with_64_sites_and_one_k_point_eV": {"2 μB": 1.42}}, "top_of_the_host's_phonon_bands_in_r²SCAN": "285 cm⁻¹, from the force constants of a perfect cell of 216 sites. Those lack the long-range field of the longest longitudinal optical waves, which may lie higher, or in a gap. Without that field a gap among the optical bands can also close, and a mode in it then isn't listed.", "local_modes": [{"r²SCAN_wavenumber_cm⁻¹": 822, "degeneracy": 1, "lies": "188% above the host's phonon bands", "motion": "It's shared by Si#1 and N#2.", "shares_of_its_kinetic_energy": {"N#2": 0.75, "Si#1": 0.24}, "moves_for_a_longest_of_1": {"Si#1": "0.01 -0.01 0.40", "N#2": "-0.08 0.08 -0.99"}, "changes_of_bonds_with_those_moves": {"Si#1–N#2": 1.4, "N#2–Ga#4": -0.5, "N#2–Ga#3": -0.5, "Si#1–As#7": -0.22, "Si#1–As#6": -0.22}, "direction_of_N#2's_move": "6° from a ⟨100⟩ direction", "isotopes_in_r²SCAN": [{"change": "¹⁵N in place of ¹⁴N at N#2", "wavenumber_cm⁻¹": 802, "shift_cm⁻¹": -20.8}, {"change": "³⁰Si in place of ²⁸Si at Si#1", "wavenumber_cm⁻¹": 816, "shift_cm⁻¹": -6.7}], "by_method_with_64_sites_and_one_k_point_cm⁻¹": {"r²SCAN": 819, "HSE06": 827, "PBEsol": 788, "RPBE": 793}, "methods'_range_as_%_of_their_mean": 4.8}, {"r²SCAN_wavenumber_cm⁻¹": 549, "degeneracy": 1, "lies": "93% above the host's phonon bands", "shares_of_its_kinetic_energy": {"N#2": 0.91, "Ga#3": 0.03, "Ga#4": 0.03}, "moves_for_a_longest_of_1": {"Si#1": "-0.07 -0.07 0.00", "N#2": "0.71 0.71 0.00", "Ga#3": "-0.05 -0.06 0.03", "Ga#4": "-0.06 -0.05 -0.03"}, "changes_of_bonds_with_those_moves": {"N#2–Ga#4": 0.95, "N#2–Ga#3": -0.95}, "direction_of_N#2's_move": "0° from a ⟨110⟩ direction", "isotopes_in_r²SCAN": [{"change": "¹⁵N in place of ¹⁴N at N#2", "wavenumber_cm⁻¹": 533, "shift_cm⁻¹": -16.9}], "by_method_with_64_sites_and_one_k_point_cm⁻¹": {"r²SCAN": 553, "HSE06": 560, "PBEsol": 542, "RPBE": 538}, "methods'_range_as_%_of_their_mean": 4.0}, {"r²SCAN_wavenumber_cm⁻¹": 334, "degeneracy": 1, "lies": "17% above the host's phonon bands", "shares_of_its_kinetic_energy": {"Si#1": 0.5, "N#2": 0.23, "Ga#3": 0.1, "Ga#4": 0.1, "Ga#5": 0.03}, "moves_for_a_longest_of_1": {"Si#1": "0.41 -0.42 -0.81", "N#2": "-0.57 0.57 -0.51", "Ga#3": "-0.09 -0.19 0.19", "Ga#4": "0.19 0.09 0.19", "Ga#5": "-0.11 0.11 0.05", "As#6": "-0.03 0.01 0.04", "As#7": "-0.01 0.03 0.04"}, "changes_of_bonds_with_those_moves": {"Si#1–N#2": -0.14, "N#2–Ga#4": -0.63, "N#2–Ga#3": -0.63, "Si#1–Ga#5": 0.9, "Si#1–As#7": 0.15, "Si#1–As#6": 0.16}, "direction_of_Si#1's_move": "19° from a ⟨111⟩ direction", "isotopes_in_r²SCAN": [{"change": "¹⁵N in place of ¹⁴N at N#2", "wavenumber_cm⁻¹": 332, "shift_cm⁻¹": -2.5}, {"change": "³⁰Si in place of ²⁸Si at Si#1", "wavenumber_cm⁻¹": 329, "shift_cm⁻¹": -5.5}], "by_method_with_64_sites_and_one_k_point_cm⁻¹": {"r²SCAN": 342, "HSE06": 349, "PBEsol": 325, "RPBE": 326}, "methods'_range_as_%_of_their_mean": 7.3}, {"r²SCAN_wavenumber_cm⁻¹": 326, "degeneracy": 1, "lies": "14% above the host's phonon bands", "shares_of_its_kinetic_energy": {"Si#1": 0.65, "Ga#5": 0.1, "Ga#3": 0.06, "Ga#4": 0.06, "N#2": 0.04, "As#6": 0.02, "As#7": 0.02}, "moves_for_a_longest_of_1": {"Si#1": "0.64 -0.65 0.41", "N#2": "-0.07 0.06 0.35", "Ga#3": "0.09 0.11 -0.13", "Ga#4": "-0.11 -0.09 -0.13", "Ga#5": "-0.18 0.18 0.04", "As#6": "-0.09 0.04 -0.05", "As#7": "-0.04 0.09 -0.05"}, "changes_of_bonds_with_those_moves": {"Si#1–N#2": 0.18, "N#2–Ga#4": 0.34, "N#2–Ga#3": 0.34, "Si#1–Ga#5": 1.07, "Si#1–As#7": -0.74, "Si#1–As#6": -0.74}, "direction_of_Si#1's_move": "11° from a ⟨111⟩ direction", "isotopes_in_r²SCAN": [{"change": "¹⁵N in place of ¹⁴N at N#2", "wavenumber_cm⁻¹": 326, "shift_cm⁻¹": -0.5}, {"change": "³⁰Si in place of ²⁸Si at Si#1", "wavenumber_cm⁻¹": 319, "shift_cm⁻¹": -7.2}]}, {"r²SCAN_wavenumber_cm⁻¹": 289, "degeneracy": 1, "lies": "1% above the host's phonon bands, but so near them that the longest longitudinal optical waves, which the cell lacks, may reach it", "shares_of_its_kinetic_energy": {"Si#1": 0.64, "As#6": 0.05, "As#7": 0.05, "Ga#3": 0.02, "Ga#4": 0.02}, "moves_for_a_longest_of_1": {"Si#1": "-0.71 -0.71 0.00", "N#2": "-0.09 -0.10 0.00", "Ga#3": "0.02 0.08 -0.08", "Ga#4": "0.08 0.02 0.08", "Ga#5": "0.06 0.06 0.00", "As#6": "0.16 0.04 -0.05", "As#7": "0.04 0.16 0.04"}, "changes_of_bonds_with_those_moves": {"N#2–Ga#4": -0.22, "N#2–Ga#3": 0.22, "Si#1–As#7": -0.82, "Si#1–As#6": 0.83}, "direction_of_Si#1's_move": "0° from a ⟨110⟩ direction", "isotopes_in_r²SCAN": [{"change": "³⁰Si in place of ²⁸Si at Si#1", "no_value": "It then mixes with other modes, or no longer counts as local."}]}], "light_atoms_in_r²SCAN": [{"atom": "N#2", "neighbours_Å": {"Si#1": 1.716, "Ga#4": 1.969, "Ga#3": 1.969}, "principal_axes": [{"axis": "0.09 -0.09 0.99", "force_constant_eV/Å²": 27.1, "own_wavenumber_cm⁻¹": 726, "quartiles_cm⁻¹": [820, 820, 820]}, {"axis": "0.71 0.71 0.00", "force_constant_eV/Å²": 14.3, "own_wavenumber_cm⁻¹": 527, "quartiles_cm⁻¹": [550, 550, 550]}, {"axis": "0.70 -0.70 -0.12", "force_constant_eV/Å²": 2.84, "own_wavenumber_cm⁻¹": 235, "quartiles_cm⁻¹": [200, 220, 240]}]}, {"atom": "Si#1", "neighbours_Å": {"N#2": 1.716, "Ga#5": 2.489, "As#7": 2.593, "As#6": 2.593}, "principal_axes": [{"axis": "0.03 -0.03 1.00", "force_constant_eV/Å²": 23.0, "own_wavenumber_cm⁻¹": 473, "quartiles_cm⁻¹": [220, 330, 330]}, {"axis": "-0.70 0.71 0.04", "force_constant_eV/Å²": 8.66, "own_wavenumber_cm⁻¹": 290, "quartiles_cm⁻¹": [240, 330, 330]}, {"axis": "0.71 0.70 0.00", "force_constant_eV/Å²": 7.62, "own_wavenumber_cm⁻¹": 272, "quartiles_cm⁻¹": [250, 290, 290]}]}], "bonds_by_method_with_64_sites_and_one_k_point_Å": {"Si#1–N#2": {"r²SCAN": 1.721, "HSE06": 1.72, "PBEsol": 1.736, "RPBE": 1.736}}, "host_crystal": {"primitive_cell_Å": ["2.8340 -2.8341 0.0000", "-2.8340 0.0000 -2.8340", "2.8340 2.8341 0.0000"], "supercell_matrices": {"64 sites": [[2, 4, 2], [2, 0, 2], [2, 0, -2]]}}, "run_times": ["r²SCAN relaxation, force constants and local modes, in VASP, in the small cell, on a 2×2×2 k-mesh (64 atoms): 5,669 s on 32 vCPUs (AMD EPYC).", "r²SCAN relaxation and displacements, in VASP, in the small cell (64 atoms): 1,081 s on 16 vCPUs (AMD EPYC).", "HSE06 relaxation and displacements, in VASP, in the small cell (64 atoms): 2,265 s on 32 vCPUs (AMD EPYC).", "PBEsol relaxation and displacements, in VASP, in the small cell (64 atoms): 377 s on 16 vCPUs (AMD EPYC).", "RPBE relaxation and displacements, in VASP, in the small cell (64 atoms): 711 s on 16 vCPUs (AMD EPYC).", "r²SCAN single point at another spin, in VASP, in the small cell (64 atoms): 165 s on 32 vCPUs (AMD EPYC)."]}